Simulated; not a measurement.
{"material": "perovskite SrTiO₃ with 1 Hf for Ti in 4 formula units, stress-free", "wanted": "its energy against competing phases", "series": ["perovskite SrTiO₃ with n times 1 Hf for Ti, in the lowest arrangement found, stress-free: the share changes", "perovskite SrTiO₃ with n times 1 Hf for Ti, with its cations in a quasi-random order, stress-free: the share changes", "perovskite SrTiO₃ with 1 M for Ti in 4 formula units, stress-free: M changes"], "method": "Plane-wave PAW DFT in VASP 6.6.1 (a patched build, r10), at 0 K and without spin, in a neutral periodic cell, Sr₄Ti₃HfO₁₂. It has a cutoff of 600 eV, mostly the GW potentials, a correction for Pulay stress, and 16 k-points, moved a quarter of a step off Γ. The learned potential PET-MAD searched for distortions from 34 shaken starts, and PBEsol relaxed its lowest 2 minima and went on from the lowest. Each functional relaxed the atoms and the lattice itself, and went on downhill wherever a vibration at Γ was unstable, alone or with a strain, whose stiffness was taken from the learned potential. So only distortions with this cell's period were tried. Each other phase has its own search and relaxations, in a cell and on a k-mesh of its own. HSE06's energies are for the r²SCAN+rVV10 structures, as PBEsol's on a fine k-mesh plus the hybrid's change from it on a coarse one.", "definitions": "A formula unit is that of the undoped host, SrTiO₃, with its share of any added or missing atoms. Energies have no zero-point or thermal part, and no surfaces. A cell's framework is the bonds of the cations on Ti's sites, up to 1.3 times each one's mean length. The cell counts as its phase while it keeps most of the ideal framework's bonds, gains few others, and keeps roughly its shape, so it may be tilted, distorted, or rebuilt around a dopant. Coordinations are Hoppe's effective ones. Other compounds of these elements, which weren't tried, may lie lower.", "known_errors": ["These energies have no check against measurements for such oxides.", "In four cases, finer k-meshes moved these energies by up to 1.5 meV per formula unit (6% of that difference), and HSE06's by up to 4 meV (1% of that one).", "A doped cell is one arrangement, and not an average over them. So the arrangement, and the cell's shape, can decide the sign of a change, and of a trend with the share.", "The learned potential slightly favours polar forms. Of the first 135 cells that were searched again from another seed, two ended lower, by 1 and 4 meV per formula unit. "], "a_formula_unit_could_split_into": {"perovskite SrTiO₃": 0.75, "perovskite SrHfO₃": 0.25}, "its energy over the compounds into which it could split, in meV per formula unit": {"r²SCAN+rVV10": 51.5, "PBEsol": 52.6, "LDA": 59.2, "HSE06": 50.9, "methods_agree_on_the_sign": "yes"}, "each_phase_in_r²SCAN+rVV10": {"perovskite": {"space_group": "P1", "a_b_c_A": [3.924, 3.924, 3.989], "volume_per_formula_unit_A3": 61.43, "mean_bond_A_and_coordination": {"Sr": [2.739, 10.8], "Hf": [2.055, 6.0], "Ti": [1.95, 5.8]}, "framework's_bonds": {"ideal": 24, "lost": 0, "new": 0}, "largest_shift_from_an_ideal_site_A": 0.38, "HSE06_gap_eV": 3.64}, "perovskite SrTiO₃": {"space_group": "Cc", "a_b_c_A": [3.899, 3.899, 3.894], "volume_per_formula_unit_A3": 59.2, "mean_bond_A_and_coordination": {"Sr": [2.743, 11.7], "Ti": [1.949, 5.9]}, "framework's_bonds": {"ideal": 24, "lost": 0, "new": 0}, "largest_shift_from_an_ideal_site_A": 0.13, "HSE06_gap_eV": 3.49}, "perovskite SrHfO₃": {"space_group": "Pnma", "a_b_c_A": [4.078, 4.078, 4.071], "volume_per_formula_unit_A3": 67.69, "mean_bond_A_and_coordination": {"Sr": [2.687, 8.2], "Hf": [2.078, 6.0]}, "framework's_bonds": {"ideal": 24, "lost": 0, "new": 0}, "largest_shift_from_an_ideal_site_A": 0.41, "HSE06_gap_eV": 5.86}}, "run_times": ["a search with the learned potential PET-MAD, 3 runs (20 atoms): 61 to 157 s each on 16 vCPUs (AMD EPYC, Intel Xeon).", "PBEsol relaxation in VASP, 7 runs (20 atoms): 121 to 389 s each on 16 vCPUs (AMD EPYC, Intel Xeon).", "PBEsol forces on displaced atoms in VASP, 11 runs (20 atoms): 451 to 1,289 s each on 16 vCPUs (AMD EPYC, Intel Xeon).", "r²SCAN+rVV10 relaxation in VASP, 5 runs (20 atoms): 293 to 1,263 s each on 16 vCPUs (AMD EPYC).", "PBEsol permittivity and Born charges by perturbation theory in VASP, 4 runs (20 atoms): 544 to 1,308 s each on 16 vCPUs (AMD EPYC).", "r²SCAN+rVV10 forces on displaced atoms in VASP, 14 runs (20 atoms): 593 to 1,258 s each on 16 vCPUs (AMD EPYC).", "r²SCAN+rVV10 relaxation under constant forces in VASP, 5 runs (20 atoms): 561 to 1,828 s each on 16 vCPUs (AMD EPYC, Intel Xeon).", "r²SCAN+rVV10 levels on a fine mesh in VASP (20 atoms): 452 s on 16 vCPUs (AMD EPYC).", "PBEsol relaxation under constant forces in VASP, 2 runs (20 atoms): 215 to 691 s each on 16 vCPUs (AMD EPYC, Intel Xeon).", "PBEsol levels on a fine mesh in VASP, 4 runs (20 atoms): 176 to 279 s each on 16 vCPUs (AMD EPYC).", "LDA relaxation in VASP, 3 runs (20 atoms): 301 to 856 s each on 16 vCPUs (AMD EPYC).", "LDA forces on displaced atoms in VASP, 8 runs (20 atoms): 120 to 592 s each on 16 vCPUs (AMD EPYC, Intel Xeon).", "LDA permittivity and Born charges by perturbation theory in VASP (20 atoms): 652 s on 16 vCPUs (AMD EPYC).", "LDA relaxation under constant forces in VASP, 2 runs (20 atoms): 401 to 457 s each on 16 vCPUs (AMD EPYC, Intel Xeon).", "LDA levels on a fine mesh in VASP (20 atoms): 212 s on 16 vCPUs (AMD EPYC).", "HSE06 single point in VASP, 3 runs (20 atoms): 371 to 683 s each on 32 vCPUs (AMD EPYC).", "dielectric-dependent hybrid single point in VASP (20 atoms): 645 s on 32 vCPUs (AMD EPYC).", "r²SCAN+rVV10 permittivity and Born charges in finite fields in VASP (20 atoms): 1,296 s on 32 vCPUs (AMD EPYC)."]}